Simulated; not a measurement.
{"formula": "TlAu(IO3)4", "space_group": "C2", "property": "effective masses", "method": {"name": "r²SCAN without spin–orbit coupling or phonons, as the bare bands' conductivity masses, averaged over each edge's carriers at 300 K", "program": "The DFT code and BoltzTraP2 26.3.1"}, "notes": ["A carrier's mass is the harmonic mean over directions.", "The distance to the next band is the least at one k-point, among the states within 0.1 eV of the edge.", "Spin–orbit coupling on its heavy atoms can change the masses markedly.", "Coordinates of k are in the reciprocal axes of the conventional cell.", "The remaining notes are on the crystal's structure and ground state.", "In our tests on compounds of Rh, Ir, Pd, Pt or Au with oxygen or a halogen, the gap in r²SCAN was typically 30 to 50% narrower than HSE06's, which may itself be too wide."], "caution": "Some of these results are doubtful; see the notes after them.", "structure": {"cell": {"a": 13.696, "b": 5.499, "c": 8.434, "beta": 109.26}, "sites": [["Tl", "2a", 0, -0.0046, 0], ["Au", "2b", 0, 0.1844, 0.5], ["I", "4c", 0.1525, 0.4906, 0.3427], ["I", "4c", 0.1794, 0.4434, 0.8323], ["O", "4c", 0.0271, 0.5733, 0.2014], ["O", "4c", 0.1028, 0.1651, 0.7291], ["O", "4c", 0.1159, 0.1808, 0.406], ["O", "4c", 0.153, 0.6536, 0.5283], ["O", "4c", 0.201, 0.8526, 0.1956], ["O", "4c", 0.2007, 0.3199, 0.0394]], "relaxed_in": "r²SCAN", "starting_structure": "a guess, made by putting other elements into another crystal's structure, and relaxing or resizing it with learned potentials"}, "values": {"electron_mass_mₑ": 5.8, "electron_masses_by_direction_mₑ": {"at 4° from a": 2.5, "at 4° from the normal to the ab plane": 16, "along b": 17}, "electron_density_of_states_mass_mₑ": 7.6, "effective_density_of_conduction_states_at_300_K_per_cm3": 5.2e+20, "conduction_bottom_at": "zone-boundary point k = (1, 0, −0.5)", "distance_to_the_next_conduction_band_eV": 1.1, "hole_mass_mₑ": 2.0, "hole_masses_by_direction_mₑ": {"at 6° from [101]": 1.1, "at 22° from [10−1]": 2.2, "along b": 7.4}, "hole_density_of_states_mass_mₑ": 2.8, "effective_density_of_valence_states_at_300_K_per_cm3": 1.2e+20, "valence_top_at": "zone-boundary point k = (1, 0, 0)", "distance_to_the_next_valence_band_eV": 0.41}, "ground_state": {"method": "r²SCAN", "program": "dft", "energy_above_hull_meV_per_atom": 0, "magnetic_order": "none"}, "notes_on_the_results": {"on_the_method": {"known_error": "We have no test on bands as narrow as its electrons', whose masses depend strongly on the functional, and whose real carriers often hop as small polarons, while in our tests the holes' masses of nine semiconductors were 13% off HSE06's."}}, "run_times": {"this_property": ["r²SCAN single point with band energies, 5 runs (18 atoms, 36 k-points): from 16 s (bands at 95 k-points) to 89 s (bands at 320 k-points) on 16 vCPUs (Intel Xeon), summing to 3.9 min.", "BoltzTraP2, band interpolation and Boltzmann transport (18 atoms, 3 bands, 406 irreducible k-points): 12 s on 4 vCPUs (AMD EPYC).", "Together these used 62 vCPU-minutes."]}}